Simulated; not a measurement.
{"formula": "La2PdAg", "space_group": "P2_1/m", "property": "orbital make-up of the electronic states", "method": {"name": "r²SCAN, with Löwdin's projections of the states", "program": "our DFT code", "known_error": "In our tests on 61 crystals, our DFT code and VASP agreed within 0.05 eV on a centre and 1 point on a share nine times in ten, but another choice of orbitals often changes a share by 10 to 60% of itself, and typically moves a centre by 0.1 eV, or by 0.3 for an early metal's d and 0.7 for a metal's p."}, "notes": ["Our DFT code projects the states on free atoms' orbitals, made orthogonal by Löwdin's method, and our own script averages over energy, so counts and shares are approximate.", "A shell's centre is the mean energy of the middle 80% of its filled states, over all its element's atoms, and its marks are the means around their 10% and 90% points. Its count includes its share of the bonds, so a formally empty shell has one too.", "Energies are from the Fermi level, and states are counted down to −12 eV, or −17 for La 5d. A shell may have gaps between its marks, so its centre is a mean and needn't be a level. Weight in a distant band can pull a mark far out, and the centre too.", "Densities of states are of both spins, and are converged to about 5%, except beside narrow peaks and in dips. Those at the Fermi level are averaged over about 0.1 eV, so beside a steep edge they take in its tail.", "The rest of the states lies in shells that aren't named, such as most elements' outer s, or in no orbital, as between the atoms. Most metals' empty p shells aren't projected on, so their neighbours' counts and shares take in part of that weight.", "The d shell of La is wide enough to take in part of the neighbours' states, so its weight in the filled states and at the Fermi level can be too high.", "The f shell of La is empty in the free atom, so its count is mixed in from other states, and its weight in the filled states and at the Fermi level depends much on the projection."], "caution": "The crystal's structure or ground state is in some doubt; see the notes after the results.", "structure": {"cell": {"a": 5.952, "b": 4.788, "c": 8.131, "beta": 109.5}, "sites": [["La", "2e", 0.2242, 0.25, 0.1668], ["La", "2e", 0.2348, 0.25, 0.7008], ["Pd", "2e", 0.6772, 0.25, 0.0428], ["Ag", "2e", 0.6553, 0.25, 0.539]], "relaxed_in": "r²SCAN", "starting_structure": "a guess, made by putting other elements into another crystal's structure, and relaxing or resizing it with learned potentials"}, "values": {"filled_shells": {"La 5d": {"electrons_per_atom": 2.1, "centre_eV": -1.84, "lower_mark_eV": -4.4, "upper_mark_eV": -0.2}, "La 4f": {"electrons_per_atom": 0.1, "centre_eV": -1.94, "lower_mark_eV": -4.6, "upper_mark_eV": -0.1}, "Pd 4d": {"electrons_per_atom": 9.2, "centre_eV": -3.42, "lower_mark_eV": -4.0, "upper_mark_eV": -2.7}, "Ag 4d": {"electrons_per_atom": 9.7, "centre_eV": -5.3, "lower_mark_eV": -5.7, "upper_mark_eV": -4.8}}, "states_at_the_fermi_level_per_eV_per_atom": 0.9, "mean_states_per_eV_per_atom_in_ranges_from_the_fermi_level": {"−1.5 to 0 eV": 0.5, "−0.3 to 0 eV": 0.84, "0 to 0.3 eV": 0.91, "0 to 1.5 eV": 1.31}, "shares_at_the_fermi_level_percent": {"La 5d": 68, "La 4f": 6, "Pd 4d": 3, "Ag 4d": 1, "the rest": 21}, "states_at_the_fermi_level_per_eV_per_atom_of_its_element": {"La 5d": 1.23, "La 4f": 0.12, "Pd 4d": 0.12, "Ag 4d": 0.042}}, "ground_state": {"method": "r²SCAN", "program": "our DFT code", "energy_above_hull_meV_per_atom": 7, "magnetic_order": "none"}, "notes_on_the_results": {"notes": ["Within 1.5 eV of the Fermi level the density of states, per eV and atom and averaged over about 0.1 eV, is highest (1.79) at +1.20 eV. Within 1.5 eV of the Fermi level it is lowest (0.067) at −1.45 eV.", "The remaining notes are on the crystal's structure and ground state.", "Learned potentials relaxed some other structures of this formula and put them higher, and DFT didn't calculate them, so one may still be lower."]}, "run_times": {"this_property": ["Our DFT code, r²SCAN single point with density of states (8 atoms, 280 k-points, 1,512-point k-mesh for the density of states): 38 s on 16 vCPUs (AMD EPYC)."]}}